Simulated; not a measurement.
{"formula": "Na2CuAlAs2", "space_group": "Ibam", "property": "band gap", "method": {"name": "HSE06, without phonons or spin–orbit coupling, but for the values that name the coupling", "program": "dft", "known_error": "In our tests on 80 compounds of Cu or Ag, HSE06 missed the measured gap by 0.35 eV on average, and was usually too narrow."}, "structure": {"cell": {"a": 5.61, "b": 14.05, "c": 5.952}, "sites": [["Na", "8j", 0.2297, 0.1758, 0], ["Cu", "4a", 0, 0, 0.25], ["Al", "4b", 0.5, 0, 0.25], ["As", "8j", 0.2374, 0.3934, 0]], "relaxed_in": "r²SCAN", "starting_structure": "a guess, made by putting other elements into another crystal's structure, and relaxing or resizing it with learned potentials"}, "values": {"band_gap_eV": 1.42, "gap_type": "direct", "valence_top_at": "Γ", "conduction_bottom_at": "Γ", "least_direct_gap_eV": 1.42, "band_gap_with_spin_orbit_eV": 1.41}, "ground_state": {"method": "r²SCAN", "program": "dft", "energy_above_hull_meV_per_atom": 0, "band_gap_eV": 1.12, "magnetic_order": "none"}, "notes_on_the_results": {"notes": ["The gap with spin–orbit coupling is HSE06's, less the 0.01 eV that the coupling takes from the gap in r²SCAN on this structure."]}, "run_times": {"this_property": ["HSE06 single point with band energies (12 atoms, 64 k-points, bands at 5 k-points): 24 s on 16 vCPUs (AMD EPYC).", "r²SCAN+SOC single point with band energies (12 atoms, 48 k-points, with a search for the band edges over many further k-points): 13 s on 16 vCPUs (AMD EPYC).", "Together these used 9.9 vCPU-minutes.", "Of these, the runs added for a study of the band edges with spin–orbit coupling (methods run: r²SCAN+SOC) used 3.5 vCPU-minutes.", "A calculation may also rest on runs that weren't added for it."]}}